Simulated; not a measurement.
{"formula": "FrCmS2", "space_group": "R-3m", "property": "orbital make-up of the electronic states", "method": {"name": "r²SCAN+rVV10, with Löwdin's projections of the states", "program": "our DFT code", "known_error": "In our tests on 61 crystals, our DFT code and VASP agreed within 0.05 eV on a centre and 1 point on a share nine times in ten, but another choice of orbitals often changes a share by 10 to 60% of itself, and typically moves a centre by 0.1 eV, or by 0.3 for an early metal's d and 0.7 for a metal's p."}, "notes": ["Our DFT code projects the states on free atoms' orbitals, made orthogonal by Löwdin's method, and our own script averages over energy, so counts and shares are approximate.", "A shell's centre is the mean energy of the middle 80% of its filled states, over all its element's atoms, and its marks are the means around their 10% and 90% points. Its count includes its share of the bonds, so a formally empty shell has one too.", "Energies are from the valence-band top, and states are counted down to −12 eV, or −17 for Cm 6d and S 3p. A shell may have gaps between its marks, so its centre is a mean and needn't be a level. Weight in a distant band can pull a mark far out, and the centre too.", "In reality the 5f states of Cm are much changed by spin–orbit coupling and by correlation, which are left out, so their figures are only a rough guide.", "The shares of the highest filled and the lowest empty state are means over any states that are degenerate with them. Those within 0.3 eV can differ, since a flatter band nearby can outweigh that state.", "The rest of the states lies in shells that aren't named, such as most elements' outer s, or in no orbital, as between the atoms. Most metals' empty p shells aren't projected on, so their neighbours' counts and shares take in part of that weight.", "The d shell of Cm is wide enough to take in part of the neighbours' states, so its weight in the filled states can be too high.", "The remaining notes are on the crystal's structure and ground state.", "Nearly all the compounds of Cm and Fr from which the hull is built are copies of like elements' compounds, so a missing competing phase is likelier than usual.", "The gap in r²SCAN+rVV10 is typically 20 to 30% too narrow, by our tests.", "With spin–orbit coupling a gap in r²SCAN+rVV10 is usually too narrow, so it needn't be nearer the real one than the gap without.", "r²SCAN+rVV10 can choose the wrong magnetic order, or give one to a crystal that really has none."], "values": {"filled_shells": {"Cm 6d": {"electrons_per_atom": 1.8, "centre_eV": null, "lower_mark_eV": null, "upper_mark_eV": -1.1}, "Cm 5f": {"electrons_per_atom": 7.1, "centre_eV": -2.03, "lower_mark_eV": -2.4, "upper_mark_eV": -1.1}, "S 3p": {"electrons_per_atom": 4.8, "centre_eV": -1.52, "lower_mark_eV": -2.7, "upper_mark_eV": -0.4}}, "shares_within_0.3_eV_of_the_valence_band_top_percent": {"S 3p": 76, "Cm 5f": 18, "Cm 6d": 2, "the rest": 4}, "shares_within_0.3_eV_of_the_conduction_band_bottom_percent": {"Cm 6d": 54, "Cm 5f": 5, "S 3p": 5, "the rest": 35}, "shares_of_the_highest_filled_state_percent": {"S 3p": 79, "Cm 5f": 20, "the rest": 2}, "shares_of_the_lowest_empty_state_percent": {"Cm 6d": 58, "S 3p": 4, "the rest": 38}}, "structure": {"cell": {"a": 4.161, "c": 24.568}, "sites": [["Fr", "3a", 0, 0, 0], ["Cm", "3b", 0, 0, 0.5], ["S", "6c", 0, 0, 0.2272]], "relaxed_in": "r²SCAN+rVV10", "starting_structure": "a guess, made by putting other elements into another crystal's structure, with its cell estimated from like compounds, by learned potentials and a fit to DFT's volumes"}, "ground_state": {"method": "r²SCAN+rVV10", "program": "our DFT code", "energy_above_hull_meV_per_atom": 0, "magnetic_order": "antiferromagnetic"}, "notes_on_the_results": {"notes": ["Part of Cm 6d lies far down, among the s bands, which pull its lower mark down to −11.3 eV, and can pull its centre too, which comes out at −3.31 eV, so neither is given as a value."]}, "run_times": {"this_property": ["Our DFT code, r²SCAN+rVV10 single point with density of states (8 atoms, 144 k-points, 1,568-point k-mesh for the density of states, spin-polarised): 1.7 min on 16 vCPUs (Intel Xeon)."]}}